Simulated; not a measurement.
{"series": "Competing phases: a (111) superlattice of perovskite CaTiO₃ and CaZrO₃, stress-free", "what_changes": "the number of planes of each", "about": "These values are gathered from the members' own records, and the series may have further members that aren't given here. A pair of members is compared in the methods that have both. The methods disagree on it if two put it in opposite orders, each by more than any stated margin, and it's otherwise too close to tell if one is within that margin. Signs are counted likewise. A percentage is null where the mean size is within the margin. Agreement between methods doesn't show that they're right.", "quantities": [{"quantity": "its energy over the compounds into which it could split, in meV per formula unit", "methods_and_checks": ["DFT in VASP at 0 K, in small ordered cells, from structures that the learned potential PET-MAD proposed. Each functional has its own relaxations, but for HSE06, which is on the r²SCAN+rVV10 structures. For such cells it has no check against measurements."], "members": [{"member": "3 and 1", "r²SCAN+rVV10": 56.0, "PBEsol": 50.8, "LDA": 54.0, "HSE06": 55.9}, {"member": "1 and 1", "r²SCAN+rVV10": 65.0, "PBEsol": 61.0, "LDA": 65.4, "HSE06": 60.3}, {"member": "2 and 2", "r²SCAN+rVV10": 79.1, "PBEsol": 71.6, "LDA": 75.7, "HSE06": 78.9}], "agreement": {"margin": 1.5, "all methods": {"on_each_member's_sign": {"agree": 3, "disagree": 0}, "on_each_pair's_order": {"agree": 3, "disagree": 0}}, "PBEsol against r²SCAN+rVV10": {"on_each_member's_sign": {"agree": 3, "disagree": 0}, "on_each_pair's_order": {"agree": 3, "disagree": 0}, "mean_difference": -5.57, "mean_absolute_difference_as_percent_of_the_mean_size": 8.3, "mean_absolute_difference_in_changes_between_members_as_percent_of_their_mean_size": 15.2}, "LDA against r²SCAN+rVV10": {"on_each_member's_sign": {"agree": 3, "disagree": 0}, "on_each_pair's_order": {"agree": 3, "disagree": 0}, "mean_difference": -1.67, "mean_absolute_difference_as_percent_of_the_mean_size": 2.9, "mean_absolute_difference_in_changes_between_members_as_percent_of_their_mean_size": 16.5}, "HSE06 against r²SCAN+rVV10": {"on_each_member's_sign": {"agree": 3, "disagree": 0}, "on_each_pair's_order": {"agree": 3, "disagree": 0}, "mean_difference": -1.67, "mean_absolute_difference_as_percent_of_the_mean_size": 2.5, "mean_absolute_difference_in_changes_between_members_as_percent_of_their_mean_size": 19.9}}}]}